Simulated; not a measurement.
{"material": "R-3c IrF₃(01-12) on R-3m MgB₉N(0001)", "family": "junctions of semiconductors and insulators", "design": {"substrate": "MgB9N", "film": "IrF3", "fit": 1}, "method": "One abrupt interface between two stoichiometric slabs in vacuum, at 0 K, with the film strained to the substrate. Each crystal was relaxed beforehand in r²SCAN+rVV10 in VASP. The learned potential PET-MAD ranked its faces and endings, and with D3 chose the arrangement, and but for a ferromagnet set the film's thinning and inner displacements and each slab's far face, which DFT holds as they are. r²SCAN+rVV10 in our DFT code (PAW, 480 eV, dipole correction) relaxed up to 6 Å on each side of the interface, and the same atoms of each slab alone, for up to three pairs of endings. The values are those of the pair with the highest work of separation less what its two cuts cost in the potential. Band edges are those of the unstrained bulk crystals in HSE06, plus any spin–orbit shift from r²SCAN in VASP, lined up by the atoms' potentials in each slab's middle, and followed to the interface along any field there.", "check_against_measurements": {"summary": "The valence offsets were compared with published measurements on 103 pairs, whatever face was measured, and the conduction offsets on 40, many of them derived from measured gaps. They were 0.91 and 0.93 eV off (root mean square). Half of the valence offsets were within 0.38 eV, but 19 missed by over 1 eV, and the worst by 3.9 eV. Sorted afterwards, those with a face that is said to be made neutral by a partly filled plane, or with a warning of a field, did no better than predicting no change, and those with a gap of over 6 eV were about 1.2 eV off. The work and the dipole are unchecked. About a fifth of the library was added after this comparison: most of its magnets, ordered alloys and semimetals, every crystal of over 24 atoms, and those with Pr, Nd or a noble gas.", "properties": {"valence offset": {"bar": "missed, with a mean error in a change of 0.92 eV, against a bar of 0.35 and 1.76 for predicting no change", "least_change_taken_as_resolved": "0.95 eV"}, "conduction offset": {"bar": "missed, with a mean error in a change of 0.70 eV, against a bar of 0.35 and 1.42 for predicting no change", "least_change_taken_as_resolved": "0.95 eV"}}}, "known_limit": "An outer plane is only partly filled on IrF₃(01-12) (which keeps F of a plane of F₂). Such a face's bare levels may be far from a real surface's, and so may the line-up where the crystals hardly bond. The comparison with measurements didn't count these among its partly filled polar planes. Our DFT code often warns that a k-mesh, which is shifted off Γ, lacks the crystal's symmetry. For 107 bulk crystals with that warning, the HSE06 gaps were within 0.1 eV of VASP's. Its effect on the slabs is untested.", "warnings": ["Nothing tests whether the two crystals would react, or whether this interface could be grown. Other faces, endings or oxygen contents can give very different values."], "caution": "Some of these results are doubtful; see the notes after them.", "substrate": {"formula": "MgB9N", "space_group": "R-3m", "lattice_lengths_A": [5.476, 5.476, 19.963], "face": "(0001)", "cells_in_the_ending": 1, "outer_planes_before_relaxing": "MgB₃, B₃ at 1.4 Å, N at 2.1 Å, B₃ at 2.4 Å", "hse06_gap_eV": 2.35, "spin_orbit_coupling_included": false, "bare_ionisation_energy_eV": 5.39, "bare_electron_affinity_eV": 3.04}, "film": {"formula": "IrF3", "space_group": "R-3c", "lattice_lengths_A": [4.888, 4.888, 13.604], "face": "(01-12)", "cells_in_the_ending": 1, "outer_planes_before_relaxing": "F, F₂ at 1.2 Å, Ir₂ at 1.8 Å, F₂ at 2.4 Å", "hse06_gap_eV": 3.23, "spin_orbit_coupling_included": true, "bare_ionisation_energy_eV": 8.4, "bare_electron_affinity_eV": 5.17}, "fit": "2 cells of IrF₃(01-12) on 2 of MgB₉N(0001), with [01-1-1] along [1-210], in 51.9 Å² and 228 atoms; the film is strained by +2.5% and −3.0% in the plane and +0.2% along its normal", "values": {"valence_offset_eV": 0.02, "conduction_offset_eV": 0.9, "work_of_separation_J_per_m2": 2.55, "shortest_distance_across_A": 1.46, "interface_dipole_eV": 3.03, "alignment": "between types I and II, as the two valence edges are nearly level"}, "standard_errors": {}, "definitions": {"valence_offset_eV": "The film's valence edge less the substrate's.", "conduction_offset_eV": "The film's conduction edge less the substrate's.", "work_of_separation_J_per_m2": "The energy to part the interface into two relaxed slabs, with the film still strained.", "shortest_distance_across_A": "The shortest distance between an atom of the substrate and one of the film.", "interface_dipole_eV": "How far joining raises the film's levels against the substrate's, from where a common vacuum level puts them."}, "search": ["the learned potential PET-MAD, with D3's dispersion, relaxed 32 placings, and has a work of separation of 2.75 J/m² for this one", "MgB₉N ends, before relaxing and in one cell of its face, in MgB₃, B₃ at 1.4 Å, N at 2.1 Å, B₃ at 2.4 Å", "IrF₃ ends, before relaxing and in one cell of its face, in F, F₂ at 1.2 Å, Ir₂ at 1.8 Å, F₂ at 2.4 Å"], "other_endings": [], "bonding": "shortest distance across 1.46 Å (F–B, the film's atom first); contacts within 1.17 times their covalent radii and 0.7 Å of both atoms' shortest: F–B 1.9 per nm² at 1.46 Å, F–Mg 5.8 per nm² at 1.92–2.14 Å, Ir–B 3.9 per nm² at 2.06–2.17 Å", "structure": {"cell_A": [[5.476, 0.0, 0.0], [0.0, 9.484, 0.0], [0.0, 0.0, 56.0]], "symbols": "Mg B B B B B B N B B B B B B N B B B B B B Mg Mg B B B B B B N B B B B B B N B B B B B B Mg Mg B B B B B B N B B B B B B N B B B B B B Mg Mg B B B B B B N B B B B B B N B B B B B B Mg Mg B B B B B B N B B B B B B N B B B B B B Mg Mg B B B B B B N B B B B B B N B B B B B B Mg F F F Ir Ir F F F F F F Ir Ir F F F F F F Ir Ir F F F F F F Ir Ir F F F F F F Ir Ir F F F F F F Ir Ir F F F F F F Ir Ir F F F F F F Ir Ir F F F F F F Ir Ir F F F F F F Ir Ir F F F F F F Ir Ir F F F F F F Ir Ir F F F", "substrate_atoms": 132, "positions_from_the_learned_potential_A": [[2.71, 4.75, 7.5], [3.55, 2.05, 7.6], [1.94, 2.05, 7.61], [2.74, 0.66, 7.61], [4.6, 2.66, 8.75], [0.87, 2.66, 8.75], [0.0, 4.17, 8.75], [2.74, 4.74, 9.56], [1.45, 4.0, 9.84], [4.03, 4.0, 9.83], [0.0, 1.49, 9.84], [4.02, 2.32, 10.45], [1.46, 2.32, 10.45], [2.74, 0.1, 10.45], [2.74, 1.58, 10.8], [0.88, 3.67, 11.5], [4.59, 3.67, 11.5], [0.0, 2.14, 11.5], [1.87, 4.24, 12.75], [3.61, 4.24, 12.75], [-0.0, 1.01, 12.75], [2.74, 1.58, 12.89], [5.48, 3.16, 14.05], [0.87, 0.5, 14.19], [4.6, 0.5, 14.19], [2.74, 3.74, 14.19], [1.85, 1.07, 15.45], [3.62, 1.07, 15.45], [2.74, 2.6, 15.45], [5.48, 3.16, 16.14], [4.19, 2.42, 16.48], [1.28, 2.42, 16.48], [5.48, 4.64, 16.48], [1.28, 0.74, 17.12], [4.19, 0.74, 17.12], [2.74, 3.26, 17.12], [0.0, 0.0, 17.46], [3.62, 2.09, 18.15], [1.85, 2.09, 18.15], [2.74, 0.56, 18.15], [4.6, 2.66, 19.4], [0.87, 2.66, 19.4], [-0.0, 4.17, 19.4], [0.0, 0.0, 19.54], [2.74, 1.58, 20.7], [0.87, 3.66, 20.85], [4.6, 3.66, 20.85], [5.48, 2.16, 20.85], [1.84, 4.24, 22.09], [3.61, 4.23, 22.09], [0.01, 1.02, 22.11], [2.75, 1.57, 22.8], [1.47, 0.84, 23.16], [4.04, 0.82, 23.15], [2.73, 3.06, 23.11], [1.24, 3.92, 23.74], [4.16, 3.88, 23.76], [0.0, 1.66, 23.79], [5.44, 3.15, 24.07], [0.92, 0.53, 24.88], [4.59, 0.44, 24.84], [2.66, 3.67, 24.79], [1.75, 1.07, 26.45], [3.52, 1.14, 25.91], [2.34, 2.33, 25.73], [0.3, 3.43, 26.13], [5.45, 0.01, 7.5], [0.81, 6.79, 7.6], [4.67, 6.79, 7.61], [0.0, 5.4, 7.61], [1.87, 7.4, 8.75], [3.61, 7.4, 8.75], [2.74, 8.91, 8.75], [0.0, 9.48, 9.56], [4.19, 8.74, 9.84], [1.29, 8.74, 9.83], [2.74, 6.23, 9.84], [1.28, 7.06, 10.45], [4.19, 7.06, 10.45], [0.0, 4.84, 10.45], [0.0, 6.32, 10.8], [3.62, 8.41, 11.5], [1.86, 8.41, 11.5], [2.74, 6.89, 11.5], [4.6, 8.98, 12.75], [0.87, 8.98, 12.75], [2.74, 5.75, 12.75], [0.0, 6.32, 12.89], [2.74, 7.9, 14.05], [3.61, 5.25, 14.19], [1.87, 5.25, 14.19], [-0.0, 8.48, 14.19], [4.59, 5.81, 15.45], [0.89, 5.81, 15.45], [5.48, 7.35, 15.45], [2.74, 7.9, 16.14], [1.45, 7.16, 16.48], [4.02, 7.16, 16.48], [2.74, 9.39, 16.48], [4.02, 5.48, 17.12], [1.45, 5.48, 17.12], [0.0, 8.0, 17.12], [2.74, 4.74, 17.46], [0.89, 6.83, 18.15], [4.59, 6.83, 18.15], [5.48, 5.3, 18.15], [1.87, 7.4, 19.4], [3.61, 7.4, 19.4], [2.74, 8.91, 19.4], [2.74, 4.74, 19.54], [5.48, 6.32, 20.7], [3.61, 8.41, 20.85], [1.87, 8.41, 20.85], [2.74, 6.9, 20.85], [4.6, 8.97, 22.1], [0.9, 8.98, 22.1], [2.73, 5.77, 22.12], [5.46, 6.31, 22.79], [4.17, 5.57, 23.15], [1.26, 5.59, 23.16], [0.01, 7.8, 23.11], [4.06, 8.61, 23.77], [1.51, 8.66, 23.75], [2.74, 6.41, 23.81], [2.77, 7.89, 24.1], [3.63, 5.19, 24.85], [1.81, 5.28, 24.88], [0.08, 8.39, 24.8], [4.74, 5.79, 25.96], [0.95, 5.74, 26.48], [0.41, 7.02, 25.71], [2.42, 8.16, 26.21], [4.18, 1.24, 48.5], [4.9, 3.6, 47.46], [2.16, 4.44, 47.48], [3.9, 5.19, 46.79], [1.15, 2.83, 46.79], [2.91, 2.06, 46.15], [0.17, 1.18, 46.16], [0.92, 3.61, 44.97], [3.64, 4.3, 44.96], [1.66, 1.14, 43.81], [4.4, 2.0, 43.81], [0.67, 2.75, 43.16], [3.4, 5.13, 43.16], [5.14, 4.37, 42.51], [2.41, 3.51, 42.51], [3.18, 1.24, 41.35], [0.45, 1.91, 41.35], [3.94, 3.51, 40.19], [1.21, 4.38, 40.19], [2.96, 5.13, 39.55], [0.22, 2.76, 39.55], [1.96, 2.0, 38.91], [4.71, 1.14, 38.91], [5.47, 3.61, 37.75], [2.74, 4.28, 37.75], [0.76, 1.14, 36.59], [3.5, 2.01, 36.59], [5.25, 2.76, 35.95], [2.51, 5.13, 35.95], [4.25, 4.37, 35.3], [1.52, 3.51, 35.31], [2.29, 1.24, 34.15], [5.03, 1.91, 34.15], [3.06, 3.51, 32.98], [0.32, 4.38, 32.98], [2.06, 5.13, 32.33], [4.79, 2.75, 32.34], [1.06, 2.0, 31.68], [3.8, 1.14, 31.68], [4.41, 3.6, 30.56], [1.82, 4.38, 30.51], [5.3, 1.12, 29.29], [2.49, 2.03, 29.28], [4.27, 2.75, 28.77], [1.53, 5.17, 28.5], [3.31, 4.35, 27.96], [0.59, 3.41, 28.11], [4.47, 1.96, 26.88], [4.18, 5.98, 48.5], [4.9, 8.34, 47.46], [2.16, 9.18, 47.48], [3.9, 0.45, 46.79], [1.15, 7.58, 46.79], [2.91, 6.8, 46.15], [0.17, 5.92, 46.16], [0.92, 8.35, 44.97], [3.64, 9.04, 44.96], [1.66, 5.88, 43.81], [4.4, 6.74, 43.81], [0.67, 7.49, 43.16], [3.4, 0.39, 43.16], [5.14, 9.12, 42.51], [2.41, 8.25, 42.51], [3.18, 5.98, 41.35], [0.45, 6.65, 41.35], [3.94, 8.25, 40.19], [1.21, 9.12, 40.19], [2.96, 0.39, 39.55], [0.22, 7.5, 39.55], [1.96, 6.74, 38.91], [4.71, 5.88, 38.91], [5.47, 8.36, 37.75], [2.74, 9.02, 37.75], [0.76, 5.88, 36.59], [3.5, 6.75, 36.59], [5.25, 7.5, 35.95], [2.51, 0.39, 35.95], [4.25, 9.12, 35.3], [1.52, 8.25, 35.31], [2.29, 5.98, 34.15], [5.03, 6.65, 34.15], [3.06, 8.25, 32.98], [0.32, 9.12, 32.98], [2.06, 0.39, 32.33], [4.81, 7.5, 32.34], [1.07, 6.75, 31.69], [3.8, 5.9, 31.67], [4.64, 8.33, 30.52], [1.8, 9.11, 30.52], [5.29, 5.83, 29.32], [2.48, 6.78, 29.25], [4.3, 7.46, 28.76], [1.55, 0.44, 28.5], [3.34, 9.04, 27.97], [0.56, 8.22, 28.0], [3.75, 6.73, 26.92]], "relaxed_positions_A": [[2.71, 4.75, 7.5], [3.55, 2.05, 7.6], [1.94, 2.05, 7.61], [2.74, 0.66, 7.61], [4.6, 2.66, 8.75], [0.87, 2.66, 8.75], [0.0, 4.17, 8.75], [2.74, 4.74, 9.56], [1.45, 4.0, 9.84], [4.03, 4.0, 9.83], [0.0, 1.49, 9.84], [4.02, 2.32, 10.45], [1.46, 2.32, 10.45], [2.74, 0.1, 10.45], [2.74, 1.58, 10.8], [0.88, 3.67, 11.5], [4.59, 3.67, 11.5], [0.0, 2.14, 11.5], [1.87, 4.24, 12.75], [3.61, 4.24, 12.75], [0.0, 1.01, 12.75], [2.74, 1.58, 12.89], [5.48, 3.16, 14.05], [0.87, 0.5, 14.19], [4.6, 0.5, 14.19], [2.74, 3.74, 14.19], [1.85, 1.07, 15.45], [3.62, 1.07, 15.45], [2.74, 2.6, 15.45], [5.48, 3.16, 16.14], [4.19, 2.42, 16.48], [1.28, 2.42, 16.48], [5.48, 4.64, 16.48], [1.28, 0.74, 17.12], [4.19, 0.74, 17.12], [2.74, 3.26, 17.12], [0.0, 0.0, 17.46], [3.62, 2.09, 18.15], [1.85, 2.09, 18.15], [2.74, 0.56, 18.15], [4.6, 2.66, 19.4], [0.87, 2.66, 19.4], [0.0, 4.17, 19.4], [0.0, 0.0, 19.54], [2.74, 1.58, 20.7], [0.87, 3.66, 20.85], [4.6, 3.66, 20.85], [5.48, 2.16, 20.85], [1.85, 4.24, 22.09], [3.62, 4.23, 22.09], [0.01, 1.02, 22.11], [2.75, 1.57, 22.78], [1.47, 0.84, 23.15], [4.03, 0.82, 23.12], [2.73, 3.05, 23.09], [1.25, 3.9, 23.74], [4.17, 3.87, 23.75], [0.01, 1.68, 23.79], [5.46, 3.15, 24.07], [0.91, 0.53, 24.87], [4.6, 0.48, 24.82], [2.68, 3.65, 24.76], [1.53, 1.18, 26.51], [3.69, 1.4, 25.84], [2.32, 2.31, 25.76], [0.39, 3.55, 26.14], [5.45, 0.01, 7.5], [0.81, 6.79, 7.6], [4.67, 6.79, 7.61], [0.0, 5.4, 7.61], [1.87, 7.4, 8.75], [3.61, 7.4, 8.75], [2.74, 8.91, 8.75], [0.0, 9.48, 9.56], [4.19, 8.74, 9.84], [1.29, 8.74, 9.83], [2.74, 6.23, 9.84], [1.28, 7.06, 10.45], [4.19, 7.06, 10.45], [0.0, 4.84, 10.45], [0.0, 6.32, 10.8], [3.62, 8.41, 11.5], [1.86, 8.41, 11.5], [2.74, 6.89, 11.5], [4.6, 8.98, 12.75], [0.87, 8.98, 12.75], [2.74, 5.75, 12.75], [0.0, 6.32, 12.89], [2.74, 7.9, 14.05], [3.61, 5.25, 14.19], [1.87, 5.25, 14.19], [0.0, 8.48, 14.19], [4.59, 5.81, 15.45], [0.89, 5.81, 15.45], [5.48, 7.35, 15.45], [2.74, 7.9, 16.14], [1.45, 7.16, 16.48], [4.02, 7.16, 16.48], [2.74, 9.39, 16.48], [4.02, 5.48, 17.12], [1.45, 5.48, 17.12], [0.0, 8.0, 17.12], [2.74, 4.74, 17.46], [0.89, 6.83, 18.15], [4.59, 6.83, 18.15], [5.48, 5.3, 18.15], [1.87, 7.4, 19.4], [3.61, 7.4, 19.4], [2.74, 8.91, 19.4], [2.74, 4.74, 19.54], [5.48, 6.32, 20.7], [3.61, 8.41, 20.85], [1.87, 8.41, 20.85], [2.74, 6.9, 20.85], [4.6, 8.97, 22.1], [0.89, 8.97, 22.11], [2.73, 5.77, 22.11], [5.47, 6.32, 22.8], [4.18, 5.57, 23.14], [1.28, 5.59, 23.15], [-0.0, 7.81, 23.13], [4.03, 8.63, 23.78], [1.48, 8.66, 23.79], [2.75, 6.41, 23.81], [2.75, 7.89, 24.12], [3.66, 5.18, 24.83], [1.84, 5.26, 24.87], [0.04, 8.42, 24.82], [4.92, 5.64, 25.83], [0.98, 5.8, 26.48], [0.29, 7.06, 25.72], [2.31, 7.91, 26.22], [4.12, 1.36, 48.51], [4.83, 3.72, 47.47], [2.1, 4.56, 47.49], [3.84, 5.31, 46.8], [1.09, 2.96, 46.79], [2.85, 2.18, 46.16], [0.11, 1.3, 46.17], [0.86, 3.73, 44.98], [3.58, 4.42, 44.97], [1.6, 1.26, 43.82], [4.34, 2.12, 43.81], [0.61, 2.87, 43.17], [3.34, 5.25, 43.17], [5.08, 4.49, 42.52], [2.35, 3.63, 42.52], [3.12, 1.36, 41.36], [0.39, 2.03, 41.36], [3.88, 3.63, 40.2], [1.14, 4.5, 40.2], [2.89, 5.25, 39.56], [0.16, 2.88, 39.56], [1.9, 2.12, 38.91], [4.64, 1.26, 38.92], [5.41, 3.73, 37.76], [2.68, 4.4, 37.76], [0.7, 1.26, 36.59], [3.44, 2.13, 36.6], [5.19, 2.88, 35.96], [2.45, 5.25, 35.96], [4.19, 4.49, 35.31], [1.46, 3.63, 35.32], [2.23, 1.36, 34.16], [4.97, 2.03, 34.15], [2.99, 3.63, 32.99], [0.25, 4.5, 32.99], [2.0, 5.25, 32.35], [4.73, 2.88, 32.35], [0.99, 2.12, 31.68], [3.74, 1.27, 31.68], [4.38, 3.73, 30.56], [1.76, 4.45, 30.57], [5.28, 1.23, 29.27], [2.46, 2.15, 29.24], [4.25, 2.88, 28.78], [1.53, 5.3, 28.51], [3.31, 4.49, 28.01], [0.58, 3.54, 28.15], [4.51, 2.07, 26.86], [4.12, 6.11, 48.51], [4.83, 8.46, 47.47], [2.1, 9.3, 47.49], [3.84, 0.57, 46.8], [1.09, 7.7, 46.79], [2.85, 6.93, 46.16], [0.11, 6.05, 46.17], [0.86, 8.48, 44.98], [3.58, 9.16, 44.97], [1.6, 6.0, 43.82], [4.34, 6.86, 43.81], [0.61, 7.62, 43.17], [3.34, 0.51, 43.17], [5.08, 9.24, 42.52], [2.35, 8.37, 42.52], [3.12, 6.11, 41.36], [0.39, 6.77, 41.36], [3.88, 8.37, 40.2], [1.14, 9.24, 40.2], [2.89, 0.51, 39.56], [0.16, 7.62, 39.56], [1.9, 6.86, 38.91], [4.64, 6.0, 38.92], [5.41, 8.48, 37.76], [2.68, 9.14, 37.76], [0.7, 6.0, 36.59], [3.44, 6.87, 36.6], [5.19, 7.62, 35.96], [2.45, 0.51, 35.96], [4.19, 9.24, 35.31], [1.46, 8.37, 35.32], [2.23, 6.11, 34.16], [4.97, 6.77, 34.15], [2.99, 8.37, 32.99], [0.25, 9.24, 32.99], [2.0, 0.51, 32.34], [4.75, 7.62, 32.35], [1.02, 6.87, 31.7], [3.75, 6.01, 31.69], [4.62, 8.48, 30.55], [1.8, 9.23, 30.51], [5.29, 6.01, 29.31], [2.48, 6.9, 29.28], [4.27, 7.62, 28.78], [1.52, 0.55, 28.48], [3.28, 9.18, 27.91], [0.56, 8.34, 28.06], [3.75, 6.92, 27.01]], "largest_force_eV_per_A": 0.172}, "notes_on_the_results": {"warnings": ["The slab of MgB₉N carries a field, by which its levels are put 0.28 eV lower at the interface than in its middle. The values are less sure for that.", "Alone, the slab of MgB₉N has states deep in its gap, as a face that isn't fully reconstructed does. Its bare levels, the dipole and the work may therefore be far from a real surface's.", "The slab of IrF₃ carries a field, by which its levels are put 0.17 eV higher at the interface than in its middle. The values are less sure for that.", "Alone, the slab of IrF₃ has states deep in its gap, as a face that isn't fully reconstructed does. Its bare levels, the dipole and the work may therefore be far from a real surface's.", "The joined cell has next to no gap in r²SCAN, so the offsets depend on how the states there are filled."]}, "run_times": ["structure search with the learned potential PET-MAD and D3 (228 atoms): 563 s on 16 vCPUs (AMD EPYC).", "r²SCAN+rVV10 potentials and edges of a bulk crystal in our DFT code, 2 runs (8 to 22 atoms): 4 to 5 s each on 16 vCPUs (AMD EPYC).", "HSE06 band edges of a bulk crystal in our DFT code, 2 runs (8 to 22 atoms): 9 to 10 s each on 16 vCPUs (AMD EPYC, Intel Xeon).", "r²SCAN+rVV10 relaxation of a slab in our DFT code, 4 runs (96 to 228 atoms): 84 to 1,795 s each on 16 vCPUs (AMD EPYC).", "r²SCAN+rVV10 single point of a slab in our DFT code, 3 runs (96 to 228 atoms): 27 to 178 s each on 16 vCPUs (AMD EPYC, Intel Xeon)."]}